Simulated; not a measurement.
{"material": "I4/mmm Bi₂O₂Se(101) on Fd-3m Si(111)", "family": "junctions of semiconductors and insulators", "design": {"substrate": "Si", "film": "Bi2O2Se", "fit": 1}, "method": "One abrupt interface between two stoichiometric slabs in vacuum, at 0 K, with the film strained to the substrate. Indices are on the axes of each space group's standard setting. Each crystal was relaxed beforehand in r²SCAN+rVV10 in VASP. The learned potential PET-MAD ranked its faces and endings, and with D3 chose the arrangement, and but for magnetic metals and some other magnets set the film's thinning and inner displacements and each slab's far face, which DFT holds as they are. r²SCAN+rVV10 in our DFT code (PAW, 480 eV, dipole correction) relaxed up to 6 Å on each side of the interface, and the same atoms of each slab alone, for up to three pairs of endings. The values are those of the pair with the highest work of separation less the cost of its two cuts, which is the potential's less what the bare slabs gain in DFT. A bare slab of diamond, Si, Ge or SiC is then run again, as a single point, from parallel and opposed spins on its atoms that lack a fourth neighbour. If that lowers it by over 0.02 J/m², the joined cell is run from the same start. A cell that spin lowers by over 0.005 J/m², and leaves with a force of over 0.3 eV/Å, is relaxed again with it, and each cell's lowest state counts. That is done for the first pair of endings, and for any other that trails it by less than the first's bare slabs gain plus 0.15 J/m², and their ranking then counts each joined cell's gain too. Band edges are those of the unstrained bulk crystals in HSE06, plus any spin–orbit shift, lined up by the atoms' potentials in each slab's middle, and followed to the interface along any field there. The spin–orbit shifts of Bi₂O₂Se are HSE06's own, on that build. They're how far the whole zone's edges move, against the mean potential, when the coupling is turned on.", "check_against_measurements": {"summary": "The valence offsets were compared with published measurements on 103 pairs, whatever face was measured, and the conduction offsets on 40, many of them derived from measured gaps. They were 0.91 and 0.93 eV off (root mean square). Half of the valence offsets were within 0.38 eV, but 19 missed by over 1 eV, and the worst by 3.9 eV. Sorted afterwards, those with a face that is said to be made neutral by a partly filled plane, or with a warning of a field, did no better than predicting no change, and those with a gap of over 6 eV were about 1.2 eV off. The work and the dipole are unchecked. About a fifth of the library was added after this comparison: most of its magnets, ordered alloys and semimetals, every crystal of over 24 atoms, and those with Pr, Nd or a noble gas.", "properties": {"valence offset": {"bar": "missed, with a mean error in a change of 0.92 eV, against a bar of 0.35 and 1.76 for predicting no change", "least_change_taken_as_resolved": "0.95 eV"}, "conduction offset": {"bar": "missed, with a mean error in a change of 0.70 eV, against a bar of 0.35 and 1.42 for predicting no change", "least_change_taken_as_resolved": "0.95 eV"}}}, "known_limit": "Our DFT code often warns that a k-mesh, which is shifted off Γ, lacks the crystal's symmetry. For 107 bulk crystals with that warning, the HSE06 gaps were within 0.1 eV of VASP's. Its effect on the slabs is untested.", "warnings": ["Nothing tests how far the two crystals would react in time, or whether this interface could be grown. Other faces, endings or oxygen contents can give very different values."], "caution": "Some of these results are doubtful; see the notes after them.", "substrate": {"formula": "Si", "space_group": "Fd-3m", "lattice_lengths_A": [5.431, 5.431, 5.431], "face": "(111)", "cells_in_the_ending": 1, "outer_planes_before_relaxing": "Si, Si at 0.8 Å", "hse06_gap_eV": 1.12, "r2scan_rvv10_gap_without_spin_orbit_coupling_eV": 0.72, "spin_orbit_coupling_included": false, "bare_ionisation_energy_eV": 5.18, "bare_electron_affinity_eV": 4.06}, "film": {"formula": "Bi2O2Se", "space_group": "I4/mmm", "lattice_lengths_A": [3.884, 3.884, 12.224], "face": "(101)", "cells_in_the_ending": 1, "outer_planes_before_relaxing": "Bi, O at 0.4 Å, Se at 1.3 Å, O at 2.2 Å", "on_the_relaxed_bare_face": "each element's outermost atom lies at a depth of 0.0 Å for Bi, 0.2 Å for O and 1.1 Å for Se", "note": "The lattice lengths are the unstrained crystal's, and the bare levels the strained film's.", "hse06_gap_eV": 0.86, "r2scan_rvv10_gap_without_spin_orbit_coupling_eV": 0.85, "spin_orbit_coupling_included": true, "bare_ionisation_energy_eV": 4.87, "bare_electron_affinity_eV": 4.01}, "fit": "2 cells of Bi₂O₂Se(101) on 4 of Si(111), with [010] along [10-1], in 51.1 Å² and 128 atoms; the film is strained by +3.7% and −1.1% in the plane and −0.6% along its normal", "values": {"valence_offset_eV": null, "conduction_offset_eV": null, "work_of_separation_J_per_m2": 1.6, "shortest_distance_across_A": 1.66, "interface_dipole_eV": null, "alignment": null}, "standard_errors": {"valence_offset_eV": null, "conduction_offset_eV": null, "interface_dipole_eV": null}, "definitions": {"valence_offset_eV": "The film's valence edge less the substrate's.", "conduction_offset_eV": "The film's conduction edge less the substrate's.", "work_of_separation_J_per_m2": "The energy to part the interface into two relaxed slabs, with the film still strained.", "shortest_distance_across_A": "The shortest distance between an atom of the substrate and one of the film.", "interface_dipole_eV": "How far joining raises the film's levels against the substrate's, from where a common vacuum level puts them.", "standard_errors": "Rough allowances for tied endings, a field in a slab, charge in r²SCAN's bands or a semimetal's gap on the k-mesh. They aren't statistical, and leave out the method's own error."}, "search": ["the learned potential PET-MAD, with D3's dispersion, relaxed 32 placings, and has a work of separation of 1.68 J/m² for this one", "Si ends, before relaxing and in one cell of its face, in Si, Si at 0.8 Å", "Bi₂O₂Se ends, before relaxing and in one cell of its face, in Bi, O at 0.4 Å, Se at 1.3 Å, O at 2.2 Å", "the far face of Si, away from the interface, is capped with hydrogen, which the count of atoms includes"], "other_endings": [], "bonding": "shortest distance across 1.66 Å (O–Si, the film's atom first); contacts within 1.17 times their covalent radii and 0.7 Å of both atoms' shortest: O–Si 2.0 per nm² at 1.66 Å, Se–Si 2.0 per nm² at 2.31 Å, Bi–Si 3.9 per nm² at 2.75–2.83 Å", "structure": {"cell_A": [[3.84, 0.0, 0.0], [0.0, 13.303, 0.0], [0.0, 0.0, 61.44]], "symbols": "Si Si Si Si Si Si Si Si Si Si Si Si Si Si Si Si H Si Si Si Si Si Si Si Si Si Si Si Si Si Si Si Si H Si Si Si Si Si Si Si Si Si Si Si Si Si Si Si Si H Si Si Si Si Si Si Si Si Si Si Si Si Si Si Si Si H Bi O Se O Bi Bi O Se O Bi Bi O Se O Bi Bi O Se O Bi Bi O Se O Bi Bi O Se O Bi Bi O Se O Bi Bi O Se O Bi Bi O Se O Bi Bi O Se O Bi Bi O Se O Bi Bi O Se O Bi", "substrate_atoms": 68, "positions_from_the_learned_potential_A": [[0.01, 0.0, 8.43], [1.93, 1.11, 9.18], [1.93, 1.11, 11.53], [0.01, 2.22, 12.31], [3.84, 2.22, 14.66], [0.0, 0.0, 15.44], [0.0, 0.0, 17.79], [1.92, 1.11, 18.58], [1.92, 1.11, 20.93], [0.0, 2.22, 21.71], [0.0, 2.22, 24.07], [0.0, 0.0, 24.85], [3.84, 0.03, 27.21], [1.92, 1.09, 28.09], [1.91, 1.07, 30.51], [3.83, 2.25, 31.19], [0.01, 0.01, 6.93], [1.93, 3.33, 8.43], [0.01, 4.44, 9.18], [0.01, 4.44, 11.53], [1.93, 5.55, 12.31], [1.92, 5.54, 14.66], [1.92, 3.33, 15.44], [1.92, 3.33, 17.79], [3.84, 4.43, 18.58], [3.84, 4.43, 20.93], [1.92, 5.54, 21.71], [1.92, 5.54, 24.07], [1.92, 3.33, 24.85], [1.91, 3.3, 27.21], [3.83, 4.43, 27.95], [3.83, 4.42, 30.28], [1.91, 5.51, 31.11], [1.93, 3.33, 6.93], [0.01, 6.66, 8.43], [1.93, 7.76, 9.18], [1.93, 7.76, 11.53], [0.01, 8.87, 12.31], [3.84, 8.87, 14.66], [0.0, 6.65, 15.44], [0.0, 6.65, 17.79], [1.92, 7.76, 18.58], [1.92, 7.76, 20.93], [0.0, 8.87, 21.71], [0.0, 8.87, 24.07], [0.0, 6.65, 24.85], [3.84, 6.65, 27.2], [1.92, 7.76, 28.0], [1.91, 7.74, 30.36], [3.83, 8.91, 31.08], [0.01, 6.66, 6.93], [1.93, 9.98, 8.43], [0.01, 11.09, 9.18], [0.01, 11.09, 11.53], [1.93, 12.2, 12.31], [1.92, 12.19, 14.66], [1.92, 9.98, 15.44], [1.92, 9.98, 17.79], [3.84, 11.09, 18.58], [3.84, 11.09, 20.93], [1.92, 12.19, 21.71], [1.92, 12.19, 24.07], [1.92, 9.98, 24.85], [1.91, 9.97, 27.18], [3.84, 11.1, 27.9], [3.83, 11.09, 30.2], [1.91, 12.07, 31.16], [1.93, 9.98, 6.93], [3.81, 13.04, 54.51], [1.91, 1.0, 54.32], [0.0, 4.45, 53.39], [3.83, 0.62, 52.52], [1.91, 1.82, 52.29], [0.0, 12.11, 50.97], [1.91, 0.13, 50.67], [3.83, 3.17, 49.75], [3.83, 12.85, 48.83], [1.92, 0.79, 48.43], [1.91, 4.38, 47.4], [1.91, 12.26, 47.0], [3.83, 1.95, 46.07], [3.83, 11.63, 45.15], [1.92, 12.87, 44.75], [1.91, 3.16, 43.72], [3.83, 4.38, 43.32], [3.83, 0.73, 42.39], [1.91, 3.76, 41.47], [1.92, 11.65, 41.07], [1.91, 1.94, 40.04], [3.83, 3.16, 39.64], [3.82, 12.71, 38.8], [1.91, 2.67, 37.86], [3.83, 3.72, 37.47], [1.91, 0.82, 36.16], [3.83, 1.9, 36.27], [3.83, 11.79, 35.14], [1.91, 1.8, 34.27], [3.82, 3.04, 33.84], [1.89, 6.39, 54.51], [3.83, 7.65, 54.32], [1.92, 11.1, 53.39], [1.91, 7.27, 52.52], [3.83, 8.47, 52.29], [1.92, 5.46, 50.97], [3.83, 6.78, 50.67], [1.91, 9.82, 49.75], [1.91, 6.2, 48.83], [3.84, 7.44, 48.43], [3.83, 11.03, 47.4], [3.83, 5.6, 47.0], [1.91, 8.6, 46.07], [1.91, 4.98, 45.15], [3.84, 6.22, 44.75], [3.83, 9.81, 43.72], [1.91, 11.04, 43.32], [1.91, 7.38, 42.39], [3.83, 10.41, 41.47], [3.84, 5.0, 41.07], [3.83, 8.59, 40.04], [1.91, 9.82, 39.64], [1.91, 6.29, 38.46], [3.83, 9.21, 37.8], [1.91, 10.52, 37.43], [3.83, 7.59, 36.37], [1.91, 8.7, 35.94], [1.91, 5.38, 33.39], [3.84, 9.2, 32.7], [1.91, 10.5, 33.51]], "relaxed_positions_A": [[0.01, 0.0, 8.43], [1.93, 1.11, 9.18], [1.93, 1.11, 11.53], [0.01, 2.22, 12.31], [3.84, 2.22, 14.66], [0.0, 0.0, 15.44], [0.0, 0.0, 17.79], [1.92, 1.11, 18.58], [1.92, 1.11, 20.93], [0.0, 2.22, 21.71], [0.0, 2.22, 24.07], [0.0, 0.0, 24.85], [3.84, 0.03, 27.22], [1.92, 1.09, 28.1], [1.92, 1.07, 30.52], [3.84, 2.26, 31.18], [0.01, 0.01, 6.93], [1.93, 3.33, 8.43], [0.01, 4.44, 9.18], [0.01, 4.44, 11.53], [1.93, 5.55, 12.31], [1.92, 5.54, 14.66], [1.92, 3.33, 15.44], [1.92, 3.33, 17.79], [3.84, 4.43, 18.58], [3.84, 4.43, 20.93], [1.92, 5.54, 21.71], [1.92, 5.54, 24.07], [1.92, 3.33, 24.85], [1.92, 3.3, 27.22], [3.84, 4.44, 27.95], [3.84, 4.43, 30.29], [1.92, 5.52, 31.1], [1.93, 3.33, 6.93], [0.01, 6.66, 8.43], [1.93, 7.76, 9.18], [1.93, 7.76, 11.53], [0.01, 8.87, 12.31], [3.84, 8.87, 14.66], [0.0, 6.65, 15.44], [0.0, 6.65, 17.79], [1.92, 7.76, 18.58], [1.92, 7.76, 20.93], [0.0, 8.87, 21.71], [0.0, 8.87, 24.07], [0.0, 6.65, 24.85], [3.84, 6.66, 27.2], [1.92, 7.76, 28.01], [1.92, 7.75, 30.38], [3.84, 8.92, 31.08], [0.01, 6.66, 6.93], [1.93, 9.98, 8.43], [0.01, 11.09, 9.18], [0.01, 11.09, 11.53], [1.93, 12.2, 12.31], [1.92, 12.19, 14.66], [1.92, 9.98, 15.44], [1.92, 9.98, 17.79], [3.84, 11.09, 18.58], [3.84, 11.09, 20.93], [1.92, 12.19, 21.71], [1.92, 12.19, 24.07], [1.92, 9.98, 24.85], [1.92, 9.97, 27.18], [3.84, 11.1, 27.9], [3.84, 11.09, 30.21], [1.92, 12.08, 31.16], [1.93, 9.98, 6.93], [3.82, 13.08, 54.54], [1.92, 1.04, 54.35], [0.0, 4.49, 53.42], [3.84, 0.65, 52.55], [1.91, 1.85, 52.32], [0.01, 12.14, 51.0], [1.92, 0.17, 50.7], [3.83, 3.21, 49.78], [3.84, 12.89, 48.86], [1.92, 0.83, 48.46], [1.92, 4.42, 47.43], [1.91, 12.29, 47.03], [3.83, 1.99, 46.1], [3.84, 11.67, 45.18], [1.92, 12.91, 44.78], [1.92, 3.2, 43.75], [3.83, 4.42, 43.35], [3.83, 0.77, 42.42], [1.92, 3.8, 41.5], [1.92, 11.69, 41.1], [1.92, 1.98, 40.07], [3.83, 3.2, 39.67], [3.83, 12.75, 38.88], [1.91, 2.71, 37.91], [3.83, 3.71, 37.49], [1.92, 0.8, 36.14], [3.84, 1.9, 36.32], [3.84, 11.8, 35.18], [1.92, 1.74, 34.25], [3.84, 3.03, 33.82], [1.9, 6.42, 54.54], [3.84, 7.69, 54.35], [1.93, 11.14, 53.42], [1.92, 7.31, 52.55], [3.83, 8.5, 52.32], [1.93, 5.49, 51.0], [3.84, 6.82, 50.7], [1.91, 9.86, 49.78], [1.92, 6.24, 48.86], [3.84, 7.48, 48.46], [3.84, 11.07, 47.43], [3.83, 5.64, 47.03], [1.91, 8.64, 46.1], [1.92, 5.02, 45.18], [3.84, 6.26, 44.78], [3.84, 9.85, 43.75], [1.91, 11.07, 43.35], [1.91, 7.42, 42.42], [3.84, 10.45, 41.5], [3.84, 5.04, 41.1], [3.84, 8.63, 40.07], [1.91, 9.85, 39.67], [1.91, 6.33, 38.54], [3.84, 9.24, 37.83], [1.92, 10.54, 37.44], [3.84, 7.61, 36.42], [1.92, 8.72, 36.0], [1.92, 5.34, 33.41], [3.84, 9.23, 32.71], [1.92, 10.45, 33.48]], "largest_force_eV_per_A": 0.047}, "spins_of_the_dangling_bonds": ["from a start with opposed spins, and in our DFT code's spheres, the 4 atoms with dangling bonds on Si's joining face keep 0.23 µB, of both signs, when it's bare, and next to none in the joined cell", "spin on the dangling bonds of its joining face lowers Si's bare slab by 0.21 J/m², once it's relaxed again", "starting the dangling bonds with spin lowers the joined cell by next to nothing"], "notes_on_the_results": {"warnings": ["Alone, the slab of Si isn't fully reconstructed, and only its spins keep states out of the depths of its gap. Its bare levels, the dipole and the work may therefore be far from a real surface's, and so may the line-up where the crystals hardly bond.", "The joined cell has rearranged, moving an atom of O in Bi₂O₂Se by 1.9 Å, and another search could end elsewhere.", "The crystals have begun to react or mix, and the values include that. These atoms have lost at least half of their shortest bonds to their own crystal, and are bonded to the other: 1 Se of Bi₂O₂Se (from Bi to Si).", "The dangling bonds' spins were started only in the collinear ways that the method names, on structures that were found without them. r²SCAN often favours magnetism too much, and the real face may have none.", "The comparison with measurements had no search of the whole zone, and took every spin–orbit shift from r²SCAN, so it doesn't test how the edges of Bi₂O₂Se are found here."], "why_null": "Values of valence_offset_eV, conduction_offset_eV, interface_dipole_eV and alignment that aren't known to be sound are left out."}, "run_times": ["structure search with the learned potential PET-MAD and D3 (128 atoms): 260 s on 16 vCPUs (AMD EPYC).", "r²SCAN+rVV10 potentials and edges of a bulk crystal in our DFT code, 2 runs (2 to 5 atoms): 5 s each on 16 vCPUs (AMD EPYC, Intel Xeon).", "HSE06 band edges of a bulk crystal in our DFT code, 2 runs (2 to 5 atoms): 6 s each on 16 vCPUs (AMD EPYC, Intel Xeon).", "r²SCAN+rVV10 relaxation of a slab in our DFT code, 3 runs (60 to 128 atoms): 46 to 539 s each on 16 vCPUs (AMD EPYC, Intel Xeon).", "r²SCAN+rVV10 single point of a slab in our DFT code, 3 runs (60 to 128 atoms): 21 to 212 s each on 16 vCPUs (AMD EPYC).", "r²SCAN+rVV10 single point of a slab, from further starts of its spins, in our DFT code, 4 runs (68 to 128 atoms): 48 to 390 s each on 16 vCPUs (Intel Xeon).", "r²SCAN+rVV10 relaxation of a slab, from further starts of its spins, in our DFT code (68 atoms): 118 s on 16 vCPUs (AMD EPYC).", "HSE06 band edges of Si, at listed points and over the zone, in our DFT code (2 atoms): 7 s on 16 vCPUs (AMD EPYC).", "HSE06 band edges of Bi₂O₂Se, at listed points and over the zone, in our DFT code (5 atoms): 14 s on 16 vCPUs (AMD EPYC).", "HSE06 band edges of Bi₂O₂Se over the zone, without and with spin–orbit coupling, each started from r²SCAN, in our DFT code (5 atoms): 34 s on 16 vCPUs (Intel Xeon)."]}